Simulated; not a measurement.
{"material": "R-3m CaCN₂(11-20) on P2₁/c Ba₂Bi₂O₅(100)", "family": "junctions of semiconductors and insulators", "design": {"substrate": "Ba2Bi2O5", "film": "CaCN2", "fit": 1}, "method": "One abrupt interface between two stoichiometric slabs in vacuum, at 0 K, with the film strained to the substrate. Indices are on the axes of each space group's standard setting. Each crystal was relaxed beforehand in r²SCAN+rVV10 in VASP. The learned potential PET-MAD ranked its faces and endings, and with D3 chose the arrangement, and but for magnetic metals and some other magnets set the film's thinning and inner displacements and each slab's far face, which DFT holds as they are. r²SCAN+rVV10 in our DFT code (PAW, 480 eV, dipole correction) relaxed up to 6 Å on each side of the interface, and the same atoms of each slab alone, for up to three pairs of endings. The values are those of the pair with the highest work of separation less the cost of its two cuts, which is the potential's less what the bare slabs gain in DFT. Band edges are those of the unstrained bulk crystals in HSE06, plus any spin–orbit shift from r²SCAN in VASP, lined up by the atoms' potentials in each slab's middle, and followed to the interface along any field there.", "check_against_measurements": {"summary": "The valence offsets were compared with published measurements on 103 pairs, whatever face was measured, and the conduction offsets on 40, many of them derived from measured gaps. They were 0.91 and 0.93 eV off (root mean square). Half of the valence offsets were within 0.38 eV, but 19 missed by over 1 eV, and the worst by 3.9 eV. Sorted afterwards, those with a face that is said to be made neutral by a partly filled plane, or with a warning of a field, did no better than predicting no change, and those with a gap of over 6 eV were about 1.2 eV off. The work and the dipole are unchecked. About a fifth of the library was added after this comparison: most of its magnets, ordered alloys and semimetals, every crystal of over 24 atoms, and those with Pr, Nd or a noble gas.", "properties": {"valence offset": {"bar": "missed, with a mean error in a change of 0.92 eV, against a bar of 0.35 and 1.76 for predicting no change", "least_change_taken_as_resolved": "0.95 eV"}, "conduction offset": {"bar": "missed, with a mean error in a change of 0.70 eV, against a bar of 0.35 and 1.42 for predicting no change", "least_change_taken_as_resolved": "0.95 eV"}}}, "known_limit": "Our DFT code often warns that a k-mesh, which is shifted off Γ, lacks the crystal's symmetry. For 107 bulk crystals with that warning, the HSE06 gaps were within 0.1 eV of VASP's. Its effect on the slabs is untested.", "warnings": ["Nothing tests how far the two crystals would react in time, or whether this interface could be grown. Other faces, endings or oxygen contents can give very different values."], "caution": "Some of these results are doubtful; see the notes after them.", "substrate": {"formula": "Ba2Bi2O5", "space_group": "P2_1/c", "lattice_lengths_A": [7.339, 7.543, 6.07], "face": "(100)", "cells_in_the_ending": 1, "outer_planes_before_relaxing": "O, Bi₂ at 0.9 Å, O₄ at 2.2 Å, Ba₂ at 2.6 Å (the cut goes through a plane of O₂, and leaves it partly filled, with O)", "on_the_relaxed_bare_face": "each element's outermost atom lies at a depth of 0.0 Å for O, 0.4 Å for Bi and 2.2 Å for Ba", "hse06_gap_eV": 2.73, "r2scan_rvv10_gap_without_spin_orbit_coupling_eV": 2.18, "spin_orbit_coupling_included": true, "bare_ionisation_energy_eV": 5.42, "bare_electron_affinity_eV": 2.69}, "film": {"formula": "CaCN2", "space_group": "R-3m", "lattice_lengths_A": [3.667, 3.667, 14.834], "face": "(11-20)", "cells_in_the_ending": 1, "outer_planes_before_relaxing": "CaCN₂, CaCN₂ at 1.8 Å", "on_the_relaxed_bare_face": "each element's outermost atom lies at a depth of 0.0 Å for N, 0.0 Å for C and 0.1 Å for Ca", "note": "The lattice lengths are the unstrained crystal's, and the bare levels the strained film's.", "hse06_gap_eV": 4.85, "r2scan_rvv10_gap_without_spin_orbit_coupling_eV": 3.92, "spin_orbit_coupling_included": false, "bare_ionisation_energy_eV": 5.08, "bare_electron_affinity_eV": 0.23}, "fit": "3 cells of CaCN₂(11-20) on 2 of Ba₂Bi₂O₅(100), with [1-100] along [001], in 91.6 Å² and 228 atoms; the film is strained by +1.7% and −4.4% in the plane and +0.1% along its normal", "values": {"valence_offset_eV": 0.17, "conduction_offset_eV": 2.29, "work_of_separation_J_per_m2": 0.64, "shortest_distance_across_A": 2.18, "interface_dipole_eV": -0.17, "alignment": "staggered (type II), with the lower conduction edge in Ba₂Bi₂O₅ and the higher valence edge in CaCN₂"}, "standard_errors": {}, "definitions": {"valence_offset_eV": "The film's valence edge less the substrate's.", "conduction_offset_eV": "The film's conduction edge less the substrate's.", "work_of_separation_J_per_m2": "The energy to part the interface into two relaxed slabs, with the film still strained.", "shortest_distance_across_A": "The shortest distance between an atom of the substrate and one of the film.", "interface_dipole_eV": "How far joining raises the film's levels against the substrate's, from where a common vacuum level puts them."}, "search": ["the learned potential PET-MAD, with D3's dispersion, relaxed 32 placings, and has a work of separation of 0.68 J/m² for this one", "Ba₂Bi₂O₅ ends, before relaxing and in one cell of its face, in O, Bi₂ at 0.9 Å, O₄ at 2.2 Å, Ba₂ at 2.6 Å (the cut goes through a plane of O₂, and leaves it partly filled, with O)", "CaCN₂ ends, before relaxing and in one cell of its face, in CaCN₂, CaCN₂ at 1.8 Å"], "other_endings": [], "bonding": "shortest distance across 2.18 Å (Ca–O, the film's atom first); contacts within 1.17 times their covalent radii and 0.7 Å of both atoms' shortest: Ca–O 2.2 per nm² at 2.18–2.22 Å, Ca–Bi 2.2 per nm² at 3.29–3.37 Å", "structure": {"cell_A": [[6.07, 0.0, 0.0], [0.0, 15.085, 0.0], [0.0, 0.0, 53.76]], "symbols": "O Bi Bi O O O O Ba Ba Ba Ba O O O O Bi Bi O O Bi Bi O O O O Ba Ba Ba Ba O O O O Bi Bi O O Bi Bi O O O O Ba Ba Ba Ba O O O O Bi Bi O O Bi Bi O O O O Ba Ba Ba Ba O O O O Bi Bi O O Bi Bi O O O O Ba Ba Ba Ba O O O O Bi Bi O O Bi Bi O O O O Ba Ba Ba Ba O O O O Bi Bi O Ca C N N Ca C N N Ca C N N Ca C N N Ca C N N Ca C N N Ca C N N Ca C N N Ca C N N Ca C N N Ca C N N Ca C N N Ca C N N Ca C N N Ca C N N Ca C N N Ca C N N Ca C N N Ca C N N Ca C N N Ca C N N Ca C N N Ca C N N Ca C N N Ca C N N Ca C N N Ca C N N Ca C N N Ca C N N Ca C N N", "substrate_atoms": 108, "positions_from_the_learned_potential_A": [[1.8, 14.61, 7.24], [0.98, 4.94, 7.79], [3.83, 6.72, 7.64], [3.89, 0.67, 9.06], [0.86, 3.2, 9.08], [2.83, 5.27, 8.91], [5.75, 5.82, 9.16], [1.1, 0.7, 9.43], [4.25, 3.17, 9.57], [4.25, 6.97, 11.38], [1.2, 4.37, 11.42], [2.71, 2.03, 11.84], [5.73, 1.79, 11.8], [1.42, 6.91, 11.79], [4.4, 4.45, 11.84], [4.55, 2.85, 13.15], [1.51, 0.92, 13.15], [3.37, 0.0, 14.07], [0.33, 3.77, 14.07], [2.19, 4.69, 14.98], [5.22, 6.62, 14.98], [5.34, 0.66, 16.31], [2.3, 3.11, 16.31], [4.02, 5.54, 16.33], [0.98, 5.77, 16.33], [2.5, 0.58, 16.71], [5.53, 3.19, 16.71], [5.59, 6.96, 18.64], [2.56, 4.35, 18.64], [4.07, 2.0, 19.02], [1.03, 1.77, 19.02], [2.75, 6.88, 19.04], [5.78, 4.44, 19.04], [5.9, 2.85, 20.36], [2.87, 0.92, 20.36], [4.72, 0.0, 21.28], [1.68, 3.77, 21.28], [3.54, 4.69, 22.2], [0.5, 6.62, 22.2], [0.65, 0.65, 23.57], [3.69, 3.1, 23.53], [5.33, 5.54, 23.46], [2.31, 5.71, 23.56], [3.86, 0.58, 23.89], [0.74, 3.22, 23.85], [0.78, 6.94, 26.0], [3.78, 4.49, 25.91], [5.34, 1.7, 26.58], [2.3, 2.15, 26.68], [4.18, 6.99, 26.18], [0.26, 4.33, 26.06], [0.87, 3.4, 27.75], [3.75, 0.92, 27.69], [2.07, 5.09, 27.93], [1.8, 7.07, 7.24], [0.98, 12.48, 7.79], [3.83, 14.27, 7.64], [3.89, 8.21, 9.06], [0.86, 10.75, 9.08], [2.83, 12.82, 8.91], [5.75, 13.37, 9.16], [1.1, 8.24, 9.43], [4.25, 10.71, 9.57], [4.25, 14.51, 11.38], [1.2, 11.91, 11.42], [2.71, 9.58, 11.84], [5.73, 9.33, 11.8], [1.42, 14.45, 11.79], [4.4, 11.99, 11.84], [4.55, 10.39, 13.15], [1.51, 8.47, 13.15], [3.37, 7.54, 14.07], [0.33, 11.31, 14.07], [2.19, 12.24, 14.98], [5.22, 14.16, 14.98], [5.34, 8.21, 16.31], [2.3, 10.65, 16.31], [4.02, 13.08, 16.33], [0.98, 13.32, 16.33], [2.5, 8.12, 16.71], [5.53, 10.73, 16.71], [5.59, 14.5, 18.64], [2.56, 11.9, 18.64], [4.07, 9.54, 19.02], [1.03, 9.31, 19.02], [2.75, 14.42, 19.04], [5.78, 11.98, 19.04], [5.9, 10.39, 20.36], [2.87, 8.47, 20.36], [4.72, 7.54, 21.28], [1.68, 11.31, 21.28], [3.54, 12.24, 22.2], [0.5, 14.16, 22.2], [0.64, 8.17, 23.56], [3.64, 10.67, 23.55], [5.36, 13.12, 23.55], [2.33, 13.35, 23.48], [3.81, 8.11, 23.91], [0.82, 10.71, 23.97], [0.85, 14.62, 25.95], [3.94, 12.0, 25.82], [5.43, 9.57, 26.33], [2.27, 9.21, 26.29], [3.49, 14.51, 26.24], [1.05, 12.08, 26.22], [1.19, 10.59, 27.65], [3.98, 8.65, 27.52], [3.34, 10.92, 28.07], [5.05, 6.37, 46.41], [3.03, 8.89, 46.52], [3.16, 7.67, 46.51], [2.9, 10.11, 46.51], [2.02, 6.38, 44.78], [6.06, 8.89, 44.68], [6.05, 7.67, 44.7], [0.01, 10.12, 44.69], [5.05, 6.38, 42.83], [3.02, 8.9, 42.87], [3.0, 7.67, 42.87], [3.05, 10.12, 42.87], [2.01, 6.38, 41.0], [6.06, 8.9, 41.0], [0.03, 7.67, 41.0], [6.02, 10.13, 41.0], [5.05, 6.38, 39.17], [3.03, 8.9, 39.17], [3.07, 7.67, 39.17], [2.98, 10.13, 39.17], [2.01, 6.38, 37.33], [6.06, 8.9, 37.33], [0.03, 7.67, 37.33], [6.02, 10.13, 37.33], [5.05, 6.38, 35.5], [3.03, 8.9, 35.49], [3.07, 7.67, 35.5], [2.98, 10.13, 35.49], [2.1, 6.4, 33.61], [0.01, 8.89, 33.66], [0.05, 7.67, 33.61], [6.04, 10.12, 33.72], [5.23, 6.45, 31.68], [3.03, 8.86, 31.76], [3.14, 7.64, 31.68], [2.92, 10.08, 31.86], [3.9, 11.41, 30.13], [0.07, 8.83, 30.02], [0.38, 7.68, 29.71], [5.81, 9.99, 30.27], [3.03, 1.34, 46.41], [1.01, 3.86, 46.52], [1.14, 2.64, 46.51], [0.88, 5.08, 46.51], [6.06, 1.35, 44.78], [4.04, 3.86, 44.68], [4.02, 2.64, 44.7], [4.06, 5.09, 44.69], [3.03, 1.35, 42.83], [1.0, 3.87, 42.87], [0.98, 2.64, 42.87], [1.02, 5.1, 42.87], [6.06, 1.35, 41.0], [4.04, 3.87, 41.0], [4.08, 2.65, 41.0], [4.0, 5.1, 41.0], [3.02, 1.35, 39.17], [1.01, 3.87, 39.17], [1.04, 2.65, 39.17], [0.96, 5.1, 39.17], [6.06, 1.35, 37.33], [4.04, 3.87, 37.33], [4.08, 2.65, 37.33], [4.0, 5.1, 37.33], [3.02, 1.35, 35.5], [1.01, 3.87, 35.49], [1.04, 2.65, 35.5], [0.96, 5.1, 35.49], [6.02, 1.38, 33.69], [4.06, 3.88, 33.57], [3.96, 2.65, 33.57], [4.15, 5.1, 33.57], [2.94, 1.35, 31.74], [1.05, 3.87, 31.79], [0.92, 2.65, 31.81], [1.18, 5.08, 31.75], [2.23, 6.2, 29.86], [4.14, 3.82, 29.98], [3.97, 2.6, 29.93], [4.33, 5.02, 30.04], [1.01, 11.4, 46.41], [5.05, 13.92, 46.52], [5.18, 12.7, 46.51], [4.92, 0.05, 46.51], [4.04, 11.4, 44.78], [2.02, 13.92, 44.68], [2.0, 12.7, 44.7], [2.03, 0.06, 44.69], [1.0, 11.41, 42.83], [5.05, 13.93, 42.87], [5.03, 12.7, 42.87], [5.07, 0.07, 42.87], [4.04, 11.41, 41.0], [2.02, 13.93, 41.0], [2.06, 12.7, 41.0], [1.97, 0.07, 41.0], [1.0, 11.41, 39.17], [5.05, 13.93, 39.17], [5.09, 12.7, 39.17], [5.01, 0.07, 39.17], [4.04, 11.41, 37.33], [2.02, 13.93, 37.33], [2.06, 12.7, 37.33], [1.97, 0.07, 37.33], [1.0, 11.41, 35.5], [5.05, 13.93, 35.49], [5.09, 12.7, 35.5], [5.01, 0.07, 35.49], [4.0, 11.38, 33.69], [1.98, 13.93, 33.63], [1.97, 12.71, 33.67], [1.98, 0.08, 33.59], [0.92, 11.39, 31.84], [4.97, 13.92, 31.86], [4.96, 12.71, 31.88], [4.97, 0.07, 31.81], [5.96, 1.37, 30.18], [1.8, 13.95, 29.85], [1.91, 12.77, 30.12], [1.69, 0.08, 29.58]], "relaxed_positions_A": [[1.8, 14.61, 7.24], [0.98, 4.94, 7.79], [3.83, 6.72, 7.64], [3.89, 0.67, 9.06], [0.86, 3.2, 9.08], [2.83, 5.27, 8.91], [5.75, 5.82, 9.16], [1.1, 0.7, 9.43], [4.25, 3.17, 9.57], [4.25, 6.97, 11.38], [1.2, 4.37, 11.42], [2.71, 2.03, 11.84], [5.73, 1.79, 11.8], [1.42, 6.91, 11.79], [4.4, 4.45, 11.84], [4.55, 2.85, 13.15], [1.51, 0.92, 13.15], [3.37, 0.0, 14.07], [0.33, 3.77, 14.07], [2.19, 4.69, 14.98], [5.22, 6.62, 14.98], [5.34, 0.66, 16.31], [2.3, 3.11, 16.31], [4.02, 5.54, 16.33], [0.98, 5.77, 16.33], [2.5, 0.58, 16.71], [5.53, 3.19, 16.71], [5.59, 6.96, 18.64], [2.56, 4.35, 18.64], [4.07, 2.0, 19.02], [1.03, 1.77, 19.02], [2.75, 6.88, 19.04], [5.78, 4.44, 19.04], [5.9, 2.85, 20.36], [2.87, 0.92, 20.36], [4.72, 0.0, 21.28], [1.68, 3.77, 21.28], [3.54, 4.69, 22.2], [0.5, 6.62, 22.2], [0.65, 0.66, 23.54], [3.69, 3.1, 23.52], [5.34, 5.54, 23.47], [2.31, 5.71, 23.57], [3.87, 0.58, 23.88], [0.75, 3.21, 23.84], [0.8, 6.91, 25.95], [3.79, 4.49, 25.9], [5.37, 1.64, 26.57], [2.34, 2.15, 26.67], [4.2, 6.98, 26.16], [0.28, 4.31, 26.05], [0.9, 3.39, 27.74], [3.77, 0.9, 27.66], [2.08, 5.1, 27.92], [1.8, 7.07, 7.24], [0.98, 12.48, 7.79], [3.83, 14.27, 7.64], [3.89, 8.21, 9.06], [0.86, 10.75, 9.08], [2.83, 12.82, 8.91], [5.75, 13.37, 9.16], [1.1, 8.24, 9.43], [4.25, 10.71, 9.57], [4.25, 14.51, 11.38], [1.2, 11.91, 11.42], [2.71, 9.58, 11.84], [5.73, 9.33, 11.8], [1.42, 14.45, 11.79], [4.4, 11.99, 11.84], [4.55, 10.39, 13.15], [1.51, 8.47, 13.15], [3.37, 7.54, 14.07], [0.33, 11.31, 14.07], [2.19, 12.24, 14.98], [5.22, 14.16, 14.98], [5.34, 8.21, 16.31], [2.3, 10.65, 16.31], [4.02, 13.08, 16.33], [0.98, 13.32, 16.33], [2.5, 8.12, 16.71], [5.53, 10.73, 16.71], [5.59, 14.5, 18.64], [2.56, 11.9, 18.64], [4.07, 9.54, 19.02], [1.03, 9.31, 19.02], [2.75, 14.42, 19.04], [5.78, 11.98, 19.04], [5.9, 10.39, 20.36], [2.87, 8.47, 20.36], [4.72, 7.54, 21.28], [1.68, 11.31, 21.28], [3.54, 12.24, 22.2], [0.5, 14.16, 22.2], [0.64, 8.17, 23.55], [3.64, 10.67, 23.54], [5.37, 13.13, 23.56], [2.33, 13.34, 23.49], [3.82, 8.11, 23.9], [0.81, 10.7, 23.96], [0.86, 14.58, 25.89], [3.94, 11.98, 25.82], [5.44, 9.55, 26.28], [2.3, 9.2, 26.25], [3.47, 14.5, 26.22], [1.05, 12.05, 26.23], [1.2, 10.53, 27.62], [4.01, 8.64, 27.49], [3.34, 10.9, 28.05], [5.06, 6.4, 46.37], [3.03, 8.91, 46.48], [3.16, 7.69, 46.47], [2.9, 10.13, 46.47], [2.02, 6.4, 44.75], [6.07, 8.92, 44.65], [6.05, 7.7, 44.66], [0.01, 10.14, 44.65], [5.05, 6.41, 42.79], [3.03, 8.92, 42.83], [3.01, 7.7, 42.84], [3.05, 10.15, 42.83], [2.01, 6.41, 40.97], [6.07, 8.93, 40.97], [0.03, 7.7, 40.97], [6.02, 10.15, 40.97], [5.05, 6.41, 39.13], [3.03, 8.93, 39.13], [3.07, 7.7, 39.13], [2.99, 10.15, 39.13], [2.01, 6.41, 37.3], [6.07, 8.93, 37.29], [0.03, 7.7, 37.29], [6.02, 10.15, 37.29], [5.05, 6.41, 35.46], [3.03, 8.93, 35.46], [3.07, 7.7, 35.46], [2.99, 10.15, 35.46], [2.1, 6.42, 33.59], [0.01, 8.92, 33.66], [0.06, 7.7, 33.61], [6.03, 10.15, 33.71], [5.24, 6.5, 31.66], [3.03, 8.89, 31.77], [3.13, 7.67, 31.69], [2.92, 10.11, 31.86], [3.9, 11.41, 30.1], [0.07, 8.85, 30.05], [0.4, 7.71, 29.73], [5.79, 10.0, 30.31], [3.03, 1.37, 46.37], [1.01, 3.89, 46.48], [1.14, 2.67, 46.47], [0.88, 5.11, 46.47], [6.07, 1.38, 44.75], [4.04, 3.89, 44.65], [4.03, 2.67, 44.66], [4.06, 5.12, 44.65], [3.03, 1.38, 42.79], [1.0, 3.9, 42.83], [0.98, 2.67, 42.84], [1.03, 5.12, 42.83], [6.06, 1.38, 40.97], [4.04, 3.9, 40.97], [4.08, 2.67, 40.97], [4.0, 5.13, 40.97], [3.03, 1.38, 39.13], [1.01, 3.9, 39.13], [1.05, 2.67, 39.13], [0.96, 5.13, 39.13], [6.06, 1.38, 37.3], [4.04, 3.9, 37.29], [4.08, 2.67, 37.29], [4.0, 5.13, 37.29], [3.03, 1.38, 35.46], [1.01, 3.9, 35.46], [1.05, 2.67, 35.46], [0.96, 5.13, 35.46], [6.02, 1.4, 33.67], [4.06, 3.91, 33.57], [3.97, 2.68, 33.57], [4.15, 5.14, 33.57], [2.93, 1.37, 31.73], [1.04, 3.91, 31.79], [0.91, 2.68, 31.81], [1.18, 5.12, 31.75], [2.24, 6.2, 29.84], [4.15, 3.87, 30.0], [3.96, 2.64, 29.93], [4.35, 5.06, 30.05], [1.01, 11.43, 46.37], [5.06, 13.94, 46.48], [5.19, 12.72, 46.47], [4.92, 0.08, 46.47], [4.04, 11.43, 44.75], [2.02, 13.95, 44.65], [2.0, 12.73, 44.66], [2.04, 0.09, 44.65], [1.01, 11.44, 42.79], [5.05, 13.95, 42.83], [5.03, 12.73, 42.84], [5.07, 0.1, 42.83], [4.04, 11.44, 40.97], [2.02, 13.96, 40.97], [2.06, 12.73, 40.97], [1.98, 0.1, 40.97], [1.0, 11.44, 39.13], [5.05, 13.96, 39.13], [5.09, 12.73, 39.13], [5.01, 0.1, 39.13], [4.04, 11.44, 37.3], [2.02, 13.96, 37.29], [2.06, 12.73, 37.29], [1.98, 0.1, 37.29], [1.0, 11.44, 35.46], [5.05, 13.96, 35.46], [5.09, 12.73, 35.46], [5.01, 0.1, 35.46], [4.0, 11.42, 33.66], [1.98, 13.96, 33.62], [1.97, 12.73, 33.65], [1.98, 0.1, 33.6], [0.92, 11.41, 31.83], [4.97, 13.96, 31.84], [4.96, 12.74, 31.85], [4.98, 0.11, 31.82], [5.96, 1.41, 30.17], [1.83, 13.98, 29.96], [1.92, 12.78, 30.12], [1.75, 0.12, 29.8]], "largest_force_eV_per_A": 0.038}, "notes_on_the_results": {"warnings": ["Ba₂Bi₂O₅'s bare levels, and so the dipole, are those of its partly filled plane, and may be far from a real surface's. So may the line-up, where the crystals hardly bond.", "The joined cell has rearranged, moving an atom of O in Ba₂Bi₂O₅ by 1.7 Å, and another search could end elsewhere."]}, "run_times": ["structure search with the learned potential PET-MAD and D3 (228 atoms): 1,106 s on 16 vCPUs (AMD EPYC).", "r²SCAN+rVV10 potentials and edges of a bulk crystal in our DFT code, 2 runs (4 to 18 atoms): 5 to 12 s each on 16 vCPUs (AMD EPYC, Intel Xeon).", "HSE06 band edges of a bulk crystal in our DFT code (18 atoms): 12 s on 60 vCPUs (AMD EPYC).", "HSE06 band edges of a bulk crystal in our DFT code (4 atoms): 8 s on 16 vCPUs (Intel Xeon).", "r²SCAN+rVV10 relaxation of a slab in our DFT code, 3 runs (108 to 228 atoms): 136 to 1,880 s each on 16 vCPUs (Intel Xeon).", "r²SCAN+rVV10 single point of a slab in our DFT code, 3 runs (108 to 228 atoms): 47 to 628 s each on 16 vCPUs (AMD EPYC, Intel Xeon)."]}